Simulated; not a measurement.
{"material": "I-42d SiO₂(101) on Pnna SnWO₄(010)", "family": "junctions of semiconductors and insulators", "design": {"substrate": "SnWO4", "film": "SiO2 I-42d", "fit": 1}, "method": "One abrupt interface between two stoichiometric slabs in vacuum, at 0 K, with the film strained to the substrate. Indices are on the axes of each space group's standard setting. Each crystal was relaxed beforehand in r²SCAN+rVV10 in VASP. The learned potential PET-MAD ranked its faces and endings, and with D3 chose the arrangement, and but for magnetic metals and some other magnets set the film's thinning and inner displacements and each slab's far face, which DFT holds as they are. r²SCAN+rVV10 in our DFT code (PAW, 480 eV, dipole correction) relaxed up to 6 Å on each side of the interface, and the same atoms of each slab alone, for up to three pairs of endings. The values are those of the pair with the highest work of separation less the cost of its two cuts, which is the potential's less what the bare slabs gain in DFT. That pair's bare film is then compared, by its shape, with a table, made once beforehand, of the substrates that this library's calculations relaxed for the same cut of its face. Here the most like of them lies clearly above the lowest in a cell that tiles this one, of those with no more paired anions. So the film is also started from that lowest slab, strained to fit, and relaxed and run in the same way as the search's. It ends 1.51 J/m² lower, so the work of separation, the film's bare levels and the dipole are that film's. The field that carries the film's band edges to the interface in the joined cell is still fitted with the search's own film. Band edges are those of the unstrained bulk crystals in HSE06, plus any spin–orbit shift, lined up by the atoms' potentials in each slab's middle, and followed to the interface along any field there. The spin–orbit shifts of SnWO₄ are from r²SCAN in VASP.", "check_against_measurements": {"summary": "The valence offsets were compared with published measurements on 103 pairs, whatever face was measured, and the conduction offsets on 40, many of them derived from measured gaps. They were 0.91 and 0.93 eV off (root mean square). Half of the valence offsets were within 0.38 eV, but 19 missed by over 1 eV, and the worst by 3.9 eV. Sorted afterwards, those with a face that is said to be made neutral by a partly filled plane, or with a warning of a field, did no better than predicting no change, and those with a gap of over 6 eV were about 1.2 eV off. The work and the dipole are unchecked. About a fifth of the library was added after this comparison: most of its magnets, ordered alloys and semimetals, every crystal of over 24 atoms, and those with Pr, Nd or a noble gas.", "properties": {"valence offset": {"bar": "missed, with a mean error in a change of 0.92 eV, against a bar of 0.35 and 1.76 for predicting no change", "least_change_taken_as_resolved": "0.95 eV"}, "conduction offset": {"bar": "missed, with a mean error in a change of 0.70 eV, against a bar of 0.35 and 1.42 for predicting no change", "least_change_taken_as_resolved": "0.95 eV"}}}, "known_limit": "Our DFT code often warns that a k-mesh, which is shifted off Γ, lacks the crystal's symmetry. For 107 bulk crystals with that warning, the HSE06 gaps were within 0.1 eV of VASP's. Its effect on the slabs is untested.", "warnings": ["Nothing tests how far the two crystals would react in time, or whether this interface could be grown. Other faces, endings or oxygen contents can give very different values."], "caution": "Some of these results are doubtful; see the notes after them.", "substrate": {"formula": "SnWO4", "space_group": "Pnna", "lattice_lengths_A": [5.564, 11.667, 4.98], "face": "(010)", "cells_in_the_ending": 1, "outer_planes_before_relaxing": "Sn, O₂ at 1.2 Å, O₂ at 2.4 Å, W₂ at 2.9 Å (the cut goes through a plane of Sn₂, and leaves it partly filled, with Sn)", "on_the_relaxed_bare_face": "each element's outermost atom lies at a depth of 0.0 Å for Sn, 0.8 Å for O and 2.5 Å for W", "hse06_gap_eV": 1.74, "r2scan_rvv10_gap_without_spin_orbit_coupling_eV": 1.25, "spin_orbit_coupling_included": true, "bare_ionisation_energy_eV": 5.5, "bare_electron_affinity_eV": 3.76}, "film": {"formula": "SiO2", "space_group": "I-42d", "lattice_lengths_A": [4.886, 4.886, 7.298], "face": "(101)", "cells_in_the_ending": 2, "outer_planes_before_relaxing": "O, Si₂O₂ at 1.6 Å, O₂ at 2.0 Å, Si₂O₂ at 2.5 Å", "on_the_relaxed_bare_face": "each element's outermost atom lies at a depth of 0.0 Å for O and 1.2 Å for Si", "note": "The lattice lengths are the unstrained crystal's, and the bare levels the strained film's.", "hse06_gap_eV": 7.83, "r2scan_rvv10_gap_without_spin_orbit_coupling_eV": 6.53, "spin_orbit_coupling_included": false, "bare_ionisation_energy_eV": 9.95, "bare_electron_affinity_eV": 2.12}, "fit": "4 cells of SiO₂(101) on 3 of SnWO₄(010), with [010] along [001], in 83.1 Å² and 264 atoms; the film is strained by +1.9% and −5.0% in the plane and +0.9% along its normal", "values": {"valence_offset_eV": null, "conduction_offset_eV": null, "work_of_separation_J_per_m2": null, "shortest_distance_across_A": null, "interface_dipole_eV": null, "alignment": null}, "standard_errors": {}, "definitions": {"valence_offset_eV": "The film's valence edge less the substrate's.", "conduction_offset_eV": "The film's conduction edge less the substrate's.", "work_of_separation_J_per_m2": "The energy to part the interface into two relaxed slabs, with the film still strained.", "shortest_distance_across_A": "The shortest distance between an atom of the substrate and one of the film.", "interface_dipole_eV": "How far joining raises the film's levels against the substrate's, from where a common vacuum level puts them."}, "search": ["SnWO₄ ends, before relaxing and in one cell of its face, in Sn, O₂ at 1.2 Å, O₂ at 2.4 Å, W₂ at 2.9 Å (the cut goes through a plane of Sn₂, and leaves it partly filled, with Sn)", "SiO₂(101) is made neutral by a partly filled outer plane, and ends, before relaxing and in 2 cells of its face, in O, Si₂O₂ at 1.6 Å, O₂ at 2.0 Å, Si₂O₂ at 2.5 Å"], "other_endings": null, "bonding": null, "structure": {"cell_A": [[4.98, 0.0, 0.0], [0.0, 16.692, 0.0], [0.0, 0.0, 57.6]], "symbols": "Sn O O O O W W O O O O Sn Sn O O O O W W O O O O Sn Sn O O O O W W O O O O Sn Sn O O O O W W O O O O Sn Sn O O O O W W O O O O Sn Sn O O O O W W O O O O Sn Sn O O O O W W O O O O Sn Sn O O O O W W O O O O Sn Sn O O O O W W O O O O Sn Sn O O O O W W O O O O Sn Sn O O O O W W O O O O Sn Sn O O O O W W O O O O Sn O Si Si O O O O O O Si Si O O Si Si O O O O O O Si Si O O Si Si O O O O O O Si Si O O Si Si O O O O O O Si Si O O Si Si O O O O O O Si Si O O Si Si O O O O O O Si Si O O Si Si O O O O O O Si Si O O Si Si O O O O O O Si Si O O Si Si O O O O O O Si Si O O Si Si O O O O O O Si Si O", "substrate_atoms": 144, "positions_from_the_learned_potential_A": [[3.76, 3.9, 6.73], [0.46, 4.72, 7.63], [4.38, 2.09, 7.58], [2.32, 0.75, 8.71], [2.75, 3.66, 8.67], [3.7, 1.72, 9.24], [1.23, 4.56, 9.29], [4.81, 0.43, 9.82], [0.26, 3.18, 9.85], [1.99, 5.02, 10.98], [2.98, 2.25, 10.91], [3.59, 4.17, 12.15], [1.39, 1.39, 12.15], [2.98, 0.55, 13.36], [2.0, 3.33, 13.36], [4.98, 4.86, 14.5], [0.0, 2.08, 14.5], [1.24, 3.68, 15.06], [3.73, 0.89, 15.06], [2.49, 4.86, 15.62], [2.49, 2.08, 15.62], [4.49, 0.55, 16.76], [0.49, 3.33, 16.76], [3.88, 4.17, 17.98], [1.1, 1.39, 17.98], [0.49, 5.01, 19.2], [4.49, 2.23, 19.2], [2.49, 0.7, 20.34], [2.49, 3.48, 20.34], [3.73, 1.89, 20.9], [1.24, 4.67, 20.9], [0.0, 0.7, 21.45], [4.98, 3.48, 21.45], [2.0, 5.01, 22.6], [2.98, 2.23, 22.6], [3.59, 4.17, 23.81], [1.39, 1.39, 23.81], [2.98, 0.56, 25.11], [2.05, 3.2, 25.02], [0.18, 5.04, 25.88], [4.82, 2.21, 26.19], [1.27, 3.85, 26.61], [3.8, 0.86, 26.77], [2.65, 4.82, 27.12], [2.34, 1.89, 27.49], [4.59, 0.84, 28.53], [0.53, 3.59, 28.29], [1.15, 1.91, 29.16], [3.76, 9.47, 6.73], [0.46, 10.29, 7.63], [4.38, 7.65, 7.58], [2.32, 6.31, 8.71], [2.75, 9.22, 8.67], [3.7, 7.29, 9.24], [1.23, 10.12, 9.29], [4.81, 5.99, 9.82], [0.26, 8.75, 9.85], [1.99, 10.58, 10.98], [2.98, 7.81, 10.91], [3.59, 9.74, 12.15], [1.39, 6.95, 12.15], [2.98, 6.12, 13.36], [2.0, 8.9, 13.36], [4.98, 10.43, 14.5], [0.0, 7.65, 14.5], [1.24, 9.24, 15.06], [3.73, 6.46, 15.06], [2.49, 10.43, 15.62], [2.49, 7.65, 15.62], [4.49, 6.12, 16.76], [0.49, 8.9, 16.76], [3.88, 9.74, 17.98], [1.1, 6.95, 17.98], [0.49, 10.57, 19.2], [4.49, 7.79, 19.2], [2.49, 6.26, 20.34], [2.49, 9.05, 20.34], [3.73, 7.45, 20.9], [1.24, 10.23, 20.9], [0.0, 6.26, 21.45], [4.98, 9.05, 21.45], [2.0, 10.57, 22.6], [2.98, 7.79, 22.6], [3.59, 9.74, 23.81], [1.39, 6.95, 23.81], [3.0, 6.05, 24.87], [2.0, 8.86, 24.94], [0.15, 10.64, 26.09], [4.79, 7.9, 25.93], [1.26, 9.33, 26.68], [3.73, 6.6, 26.58], [2.64, 10.34, 27.17], [2.33, 7.54, 27.16], [4.65, 6.24, 28.05], [0.53, 8.97, 28.28], [0.87, 7.22, 29.45], [3.76, 15.03, 6.73], [0.46, 15.85, 7.63], [4.38, 13.21, 7.58], [2.32, 11.88, 8.71], [2.75, 14.79, 8.67], [3.7, 12.85, 9.24], [1.23, 15.69, 9.29], [4.81, 11.55, 9.82], [0.26, 14.31, 9.85], [1.99, 16.15, 10.98], [2.98, 13.38, 10.91], [3.59, 15.3, 12.15], [1.39, 12.52, 12.15], [2.98, 11.68, 13.36], [2.0, 14.46, 13.36], [4.98, 15.99, 14.5], [0.0, 13.21, 14.5], [1.24, 14.8, 15.06], [3.73, 12.02, 15.06], [2.49, 15.99, 15.62], [2.49, 13.21, 15.62], [4.49, 11.68, 16.76], [0.49, 14.46, 16.76], [3.88, 15.3, 17.98], [1.1, 12.52, 17.98], [0.49, 16.14, 19.2], [4.49, 13.36, 19.2], [2.49, 11.83, 20.34], [2.49, 14.61, 20.34], [3.73, 13.02, 20.9], [1.24, 15.8, 20.9], [0.0, 11.83, 21.45], [4.98, 14.61, 21.45], [2.0, 16.14, 22.6], [2.98, 13.36, 22.6], [3.59, 15.3, 23.81], [1.39, 12.52, 23.81], [3.01, 11.68, 24.94], [2.0, 14.54, 25.09], [0.08, 16.1, 26.37], [4.83, 13.39, 26.2], [1.34, 14.79, 26.85], [3.73, 12.04, 26.68], [2.61, 15.92, 27.39], [2.32, 13.06, 27.16], [4.37, 11.83, 28.41], [0.75, 14.38, 28.56], [0.37, 12.84, 29.79], [1.62, 7.58, 50.87], [3.43, 3.46, 48.81], [1.06, 7.67, 49.44], [2.4, 4.61, 49.09], [4.82, 8.74, 49.12], [0.36, 6.29, 48.77], [2.87, 2.02, 48.69], [4.95, 3.73, 48.57], [2.27, 7.91, 48.29], [1.03, 4.97, 48.25], [3.52, 8.88, 48.21], [1.45, 4.84, 46.71], [3.98, 9.08, 46.68], [3.48, 9.11, 45.15], [0.99, 4.94, 45.15], [2.27, 1.83, 45.04], [4.76, 6.01, 45.04], [0.36, 3.55, 44.63], [2.85, 7.72, 44.63], [4.76, 9.44, 44.22], [2.27, 5.26, 44.22], [0.99, 2.16, 44.11], [3.48, 6.33, 44.11], [1.48, 2.26, 42.58], [3.97, 6.43, 42.58], [3.48, 6.53, 41.05], [0.99, 2.35, 41.05], [2.27, 7.6, 40.94], [4.76, 3.42, 40.94], [0.36, 9.31, 40.54], [2.85, 5.14, 40.54], [4.76, 6.85, 40.13], [2.27, 2.68, 40.13], [0.99, 7.92, 40.02], [3.48, 3.75, 40.02], [1.48, 8.02, 38.49], [3.97, 3.85, 38.49], [3.48, 3.94, 36.96], [0.99, 8.12, 36.96], [2.27, 5.01, 36.84], [4.76, 9.19, 36.84], [0.36, 6.73, 36.44], [2.85, 2.55, 36.44], [4.76, 4.26, 36.03], [2.28, 8.44, 36.02], [0.99, 5.32, 35.91], [3.48, 9.53, 35.9], [1.52, 5.24, 34.39], [3.89, 9.79, 34.34], [3.57, 9.59, 32.77], [1.17, 5.27, 32.81], [2.89, 2.21, 32.21], [4.91, 6.25, 32.63], [0.77, 3.78, 32.22], [3.01, 8.1, 32.63], [0.39, 1.19, 32.25], [2.47, 5.66, 31.95], [1.36, 2.37, 31.77], [3.61, 6.81, 31.83], [3.98, 7.26, 30.36], [1.62, 15.92, 50.87], [3.43, 11.8, 48.81], [1.06, 16.02, 49.44], [2.4, 12.95, 49.09], [4.82, 0.39, 49.12], [0.36, 14.64, 48.77], [2.87, 10.36, 48.69], [4.95, 12.08, 48.57], [2.27, 16.25, 48.29], [1.03, 13.32, 48.25], [3.52, 0.53, 48.21], [1.45, 13.19, 46.71], [3.98, 0.74, 46.68], [3.48, 0.76, 45.15], [0.99, 13.28, 45.15], [2.27, 10.18, 45.04], [4.76, 14.35, 45.04], [0.36, 11.89, 44.63], [2.85, 16.07, 44.63], [4.76, 1.09, 44.22], [2.27, 13.61, 44.22], [0.99, 10.5, 44.11], [3.48, 14.68, 44.11], [1.48, 10.61, 42.58], [3.97, 14.78, 42.58], [3.48, 14.87, 41.05], [0.99, 10.7, 41.05], [2.27, 15.94, 40.94], [4.76, 11.77, 40.94], [0.36, 0.96, 40.54], [2.85, 13.48, 40.54], [4.76, 15.2, 40.13], [2.27, 11.03, 40.13], [0.99, 16.27, 40.02], [3.48, 12.1, 40.02], [1.48, 16.37, 38.49], [3.97, 12.2, 38.49], [3.48, 12.29, 36.96], [0.99, 16.46, 36.96], [2.27, 13.36, 36.84], [4.76, 0.84, 36.84], [0.36, 15.07, 36.44], [2.85, 10.9, 36.44], [4.77, 12.6, 36.03], [2.27, 0.08, 36.05], [0.98, 13.68, 35.98], [3.47, 1.14, 35.92], [1.54, 13.86, 34.49], [3.86, 1.05, 34.34], [3.83, 0.98, 32.73], [0.75, 13.72, 33.12], [2.47, 10.64, 32.14], [4.29, 14.44, 33.16], [0.44, 12.15, 32.87], [3.25, 16.39, 31.95], [4.93, 9.84, 31.88], [1.77, 14.27, 31.98], [0.97, 11.08, 31.8], [3.33, 14.76, 31.87], [3.92, 14.01, 30.6]], "relaxed_positions_A": [[3.76, 3.9, 6.73], [0.46, 4.72, 7.63], [4.38, 2.09, 7.58], [2.32, 0.75, 8.71], [2.75, 3.66, 8.67], [3.7, 1.72, 9.24], [1.23, 4.56, 9.29], [4.81, 0.43, 9.82], [0.26, 3.18, 9.85], [1.99, 5.02, 10.98], [2.98, 2.25, 10.91], [3.59, 4.17, 12.15], [1.39, 1.39, 12.15], [2.98, 0.55, 13.36], [2.0, 3.33, 13.36], [4.98, 4.86, 14.5], [0.0, 2.08, 14.5], [1.24, 3.68, 15.06], [3.73, 0.89, 15.06], [2.49, 4.86, 15.62], [2.49, 2.08, 15.62], [4.49, 0.55, 16.76], [0.49, 3.33, 16.76], [3.88, 4.17, 17.98], [1.1, 1.39, 17.98], [0.49, 5.01, 19.2], [4.49, 2.23, 19.2], [2.49, 0.7, 20.34], [2.49, 3.48, 20.34], [3.73, 1.89, 20.9], [1.24, 4.67, 20.9], [0.0, 0.7, 21.45], [4.98, 3.48, 21.45], [2.0, 5.01, 22.6], [2.98, 2.23, 22.6], [3.59, 4.17, 23.81], [1.39, 1.39, 23.81], [2.99, 0.56, 25.14], [2.04, 3.2, 25.06], [0.19, 5.08, 25.92], [4.81, 2.23, 26.24], [1.27, 3.87, 26.63], [3.81, 0.86, 26.78], [2.65, 4.83, 27.16], [2.33, 1.89, 27.51], [4.55, 0.84, 28.59], [0.55, 3.61, 28.34], [1.13, 1.91, 29.15], [3.76, 9.47, 6.73], [0.46, 10.29, 7.63], [4.38, 7.65, 7.58], [2.32, 6.31, 8.71], [2.75, 9.22, 8.67], [3.7, 7.29, 9.24], [1.23, 10.12, 9.29], [4.81, 5.99, 9.82], [0.26, 8.75, 9.85], [1.99, 10.58, 10.98], [2.98, 7.81, 10.91], [3.59, 9.74, 12.15], [1.39, 6.95, 12.15], [2.98, 6.12, 13.36], [2.0, 8.9, 13.36], [4.98, 10.43, 14.5], [0.0, 7.65, 14.5], [1.24, 9.24, 15.06], [3.73, 6.46, 15.06], [2.49, 10.43, 15.62], [2.49, 7.65, 15.62], [4.49, 6.12, 16.76], [0.49, 8.9, 16.76], [3.88, 9.74, 17.98], [1.1, 6.95, 17.98], [0.49, 10.57, 19.2], [4.49, 7.79, 19.2], [2.49, 6.26, 20.34], [2.49, 9.05, 20.34], [3.73, 7.45, 20.9], [1.24, 10.23, 20.9], [0.0, 6.26, 21.45], [4.98, 9.05, 21.45], [2.0, 10.57, 22.6], [2.98, 7.79, 22.6], [3.59, 9.74, 23.81], [1.39, 6.95, 23.81], [3.0, 6.06, 24.9], [1.99, 8.9, 24.98], [0.15, 10.69, 26.15], [4.75, 7.95, 26.0], [1.26, 9.35, 26.7], [3.72, 6.62, 26.6], [2.64, 10.36, 27.21], [2.3, 7.55, 27.18], [4.62, 6.25, 28.09], [0.54, 9.0, 28.33], [0.86, 7.24, 29.46], [3.76, 15.03, 6.73], [0.46, 15.85, 7.63], [4.38, 13.21, 7.58], [2.32, 11.88, 8.71], [2.75, 14.79, 8.67], [3.7, 12.85, 9.24], [1.23, 15.69, 9.29], [4.81, 11.55, 9.82], [0.26, 14.31, 9.85], [1.99, 16.15, 10.98], [2.98, 13.38, 10.91], [3.59, 15.3, 12.15], [1.39, 12.52, 12.15], [2.98, 11.68, 13.36], [2.0, 14.46, 13.36], [4.98, 15.99, 14.5], [0.0, 13.21, 14.5], [1.24, 14.8, 15.06], [3.73, 12.02, 15.06], [2.49, 15.99, 15.62], [2.49, 13.21, 15.62], [4.49, 11.68, 16.76], [0.49, 14.46, 16.76], [3.88, 15.3, 17.98], [1.1, 12.52, 17.98], [0.49, 16.14, 19.2], [4.49, 13.36, 19.2], [2.49, 11.83, 20.34], [2.49, 14.61, 20.34], [3.73, 13.02, 20.9], [1.24, 15.8, 20.9], [0.0, 11.83, 21.45], [4.98, 14.61, 21.45], [2.0, 16.14, 22.6], [2.98, 13.36, 22.6], [3.59, 15.3, 23.81], [1.39, 12.52, 23.81], [3.0, 11.73, 24.98], [2.01, 14.54, 25.14], [0.09, 16.12, 26.42], [4.79, 13.43, 26.28], [1.35, 14.79, 26.87], [3.72, 12.06, 26.7], [2.61, 15.93, 27.43], [2.28, 13.05, 27.21], [4.31, 11.85, 28.47], [0.78, 14.43, 28.64], [0.39, 12.86, 29.76], [1.61, 7.58, 50.87], [3.42, 3.46, 48.81], [1.06, 7.68, 49.44], [2.39, 4.61, 49.09], [4.81, 8.74, 49.12], [0.35, 6.3, 48.77], [2.86, 2.02, 48.69], [4.94, 3.74, 48.57], [2.26, 7.91, 48.29], [1.02, 4.98, 48.25], [3.51, 8.88, 48.21], [1.44, 4.85, 46.71], [3.97, 9.09, 46.68], [3.47, 9.12, 45.15], [0.98, 4.94, 45.15], [2.26, 1.84, 45.04], [4.75, 6.01, 45.04], [0.35, 3.55, 44.63], [2.84, 7.73, 44.63], [4.75, 9.44, 44.22], [2.26, 5.27, 44.22], [0.98, 2.16, 44.11], [3.47, 6.34, 44.11], [1.47, 2.27, 42.58], [3.96, 6.44, 42.58], [3.47, 6.53, 41.05], [0.98, 2.36, 41.05], [2.26, 7.6, 40.94], [4.75, 3.43, 40.94], [0.35, 9.32, 40.54], [2.84, 5.14, 40.54], [4.75, 6.86, 40.13], [2.26, 2.69, 40.13], [0.98, 7.93, 40.02], [3.47, 3.76, 40.02], [1.47, 8.03, 38.49], [3.96, 3.86, 38.49], [3.47, 3.95, 36.96], [0.98, 8.12, 36.96], [2.26, 5.02, 36.84], [4.75, 9.19, 36.84], [0.35, 6.73, 36.44], [2.84, 2.56, 36.44], [4.76, 4.26, 36.05], [2.28, 8.45, 36.03], [0.98, 5.33, 35.9], [3.47, 9.54, 35.89], [1.51, 5.24, 34.38], [3.89, 9.82, 34.35], [3.58, 9.62, 32.76], [1.19, 5.29, 32.79], [2.92, 2.25, 32.2], [4.94, 6.3, 32.64], [0.79, 3.81, 32.2], [3.03, 8.12, 32.67], [0.43, 1.23, 32.29], [2.51, 5.68, 31.98], [1.39, 2.4, 31.73], [3.63, 6.85, 31.83], [3.98, 7.34, 30.38], [1.61, 15.93, 50.87], [3.42, 11.81, 48.81], [1.06, 16.02, 49.44], [2.39, 12.96, 49.09], [4.81, 0.4, 49.12], [0.35, 14.64, 48.77], [2.86, 10.37, 48.69], [4.94, 12.08, 48.57], [2.26, 16.26, 48.29], [1.02, 13.32, 48.25], [3.51, 0.54, 48.21], [1.44, 13.19, 46.71], [3.97, 0.74, 46.68], [3.47, 0.77, 45.15], [0.98, 13.29, 45.15], [2.26, 10.18, 45.04], [4.75, 14.36, 45.04], [0.35, 11.9, 44.63], [2.84, 16.07, 44.63], [4.75, 1.1, 44.22], [2.26, 13.62, 44.22], [0.98, 10.51, 44.11], [3.47, 14.68, 44.11], [1.47, 10.61, 42.58], [3.96, 14.78, 42.58], [3.47, 14.88, 41.05], [0.98, 10.71, 41.05], [2.26, 15.95, 40.94], [4.75, 11.77, 40.94], [0.35, 0.97, 40.54], [2.84, 13.49, 40.54], [4.75, 15.21, 40.13], [2.26, 11.03, 40.13], [0.98, 16.27, 40.02], [3.47, 12.1, 40.02], [1.47, 16.37, 38.49], [3.96, 12.2, 38.49], [3.47, 12.3, 36.96], [0.98, 16.47, 36.96], [2.26, 13.36, 36.84], [4.75, 0.85, 36.84], [0.35, 15.08, 36.44], [2.84, 10.91, 36.44], [4.76, 12.61, 36.05], [2.27, 0.08, 36.06], [0.97, 13.69, 35.97], [3.46, 1.15, 35.91], [1.55, 13.86, 34.49], [3.85, 1.07, 34.34], [3.86, 1.02, 32.73], [0.75, 13.75, 33.12], [2.49, 10.68, 32.14], [4.29, 14.48, 33.2], [0.45, 12.18, 32.86], [3.29, 16.42, 31.94], [4.95, 9.87, 31.9], [1.77, 14.33, 32.0], [0.98, 11.12, 31.78], [3.35, 14.78, 31.89], [3.94, 13.99, 30.66]], "largest_force_eV_per_A": 0.044}, "notes_on_the_results": {"warnings": ["SnWO₄'s bare levels, and so the dipole, are those of its partly filled plane, and may be far from a real surface's. So may the line-up, where the crystals hardly bond.", "The slab of SiO₂ carries a field. The values are less sure for that.", "Alone, the slab of SiO₂ has states deep in its gap, as a face that isn't fully reconstructed does. Its bare levels, the dipole and the work may therefore be far from a real surface's, and so may the line-up where the crystals hardly bond.", "The joined cell has rearranged, moving an atom of O in SiO₂ by 1.4 Å, and another search could end elsewhere.", "Alone, the slab of SiO₂ has rearranged, moving an atom of Si by 2.1 Å. Its bare levels are that slab's, and the work is measured against it.", "The joined cell is the search's own, and wasn't started again from the lower bare film, so it may not be the lowest. A lower one would have a higher work, and could have another line-up and dipole.", "The comparison with measurements had each search's own bare slabs and joined cell, so it doesn't test a work that is found this way.", "The comparison with measurements had no search of the whole zone, and took every spin–orbit shift from r²SCAN, so it doesn't test how the edges of SnWO₄ are found here."], "why_null": "Values of valence_offset_eV, conduction_offset_eV, work_of_separation_J_per_m2, interface_dipole_eV, alignment, shortest_distance_across_A, other_endings and bonding that aren't known to be sound are left out."}, "run_times": ["structure search with the learned potential PET-MAD and D3 (264 atoms): 1,381 s on 16 vCPUs (AMD EPYC).", "r²SCAN+rVV10 potentials and edges of a bulk crystal in our DFT code, 2 runs (6 to 24 atoms): 6 to 9 s each on 16 vCPUs (AMD EPYC).", "HSE06 band edges of a bulk crystal in our DFT code (24 atoms): 11 s on 60 vCPUs (AMD EPYC).", "HSE06 band edges of a bulk crystal in our DFT code (6 atoms): 8 s on 16 vCPUs (AMD EPYC).", "r²SCAN+rVV10 relaxation of a slab in our DFT code, 5 runs (120 to 264 atoms): 289 to 1,986 s each on 16 vCPUs (AMD EPYC, Intel Xeon).", "r²SCAN+rVV10 single point of a slab in our DFT code, 5 runs (120 to 264 atoms): 52 to 478 s each on 16 vCPUs (AMD EPYC, Intel Xeon).", "r²SCAN+rVV10 relaxation of the film that starts from the table's slab in our DFT code (120 atoms): 182 s on 16 vCPUs (Intel Xeon).", "r²SCAN+rVV10 single point of the film that starts from the table's slab in our DFT code (120 atoms): 173 s on 16 vCPUs (Intel Xeon).", "HSE06 band edges of SnWO₄, at listed points and over the zone, in our DFT code (24 atoms): 21 s on 16 vCPUs (AMD EPYC).", "HSE06 band edges of SiO₂, at listed points and over the zone, in our DFT code (6 atoms): 9 s on 16 vCPUs (AMD EPYC)."]}